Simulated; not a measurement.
{"material": "Fm-3m ScS(100) on Fm-3m ScN(100)", "family": "metals on semiconductors and insulators", "design": {"substrate": "ScN", "film": "ScS", "fit": 1}, "method": "One abrupt interface between two stoichiometric slabs in vacuum, at 0 K, with the film strained to the substrate. Indices are on the axes of each space group's standard setting. Each crystal was relaxed beforehand in r²SCAN+rVV10 in VASP. The learned potential PET-MAD ranked its faces and endings, and with D3 chose the arrangement, and but for magnetic metals and some other magnets set the film's thinning and inner displacements and each slab's far face, which DFT holds as they are. r²SCAN+rVV10 in our DFT code (PAW, 480 eV, dipole correction) relaxed up to 6 Å on each side of the interface, and the same atoms of each slab alone, for up to three pairs of endings. The values are those of the pair with the highest work of separation less the cost of its two cuts, which is the potential's less what the bare slabs gain in DFT. Band edges are those of the unstrained bulk crystals in HSE06, plus any spin–orbit shift from r²SCAN in VASP, lined up by the atoms' potentials in each slab's middle, and followed to the interface along any field there.", "check_against_measurements": {"summary": "The barriers were compared with published measurements on 249 pairs, whatever face was measured and with a pair's two barriers related by its measured gap, and were 0.45 eV off for electrons and 0.53 for holes (root mean square), with the largest misses on wide gaps. Their differences between two substrates under one metal beat predicting none, though for electrons only narrowly without the gaps of over 5 eV, but those between two metals on one substrate didn't: they were 0.44 eV off against 0.38, though 70% of those measured at 0.2 eV or more had the right sign. The works were compared with those of 62 pairs, mostly from liquid drops on ceramics or glass and then raised by 28% (the median by which the solid metals' calculated surface energies exceed their liquids' measured surface tensions), and were 0.76 J/m² too high on average, most of all on nitrides, SiC and diamond, and their differences were worse than predicting none (1.04 against 0.54 J/m²). The dipole is unchecked. Where two metals' barriers were calculated to differ by 0.65 eV or more, the measured difference was typically a third of that, so a ranking of metals is the calculation's, and may not hold in real contacts. The 25 electron barriers that were calculated at 0.6 eV or less, with 1.5 eV or more for holes, were 0.5 eV too low on average. About a fifth of the library was added after this comparison: most of its magnets, ordered alloys and semimetals, every crystal of over 24 atoms, and those with Pr, Nd or a noble gas. Eleven electron barriers with those metals, seven of them Cr's, were then 0.77 eV off, or 0.43 without Cr on BN, which was 2.2 eV too low. Three more were stopped unfinished.", "properties": {"electron barrier": {"bar": "missed, with an error in a change of substrate of 0.63 eV, against a bar of 0.40 and 1.31 for predicting no change", "least_change_taken_as_resolved": "0.65 eV"}, "hole barrier": {"bar": "missed, with an error in a change of substrate of 0.80 eV, against a bar of 0.40 and 1.71 for predicting no change", "least_change_taken_as_resolved": "0.8 eV"}}, "failed": {"a barrier's change between two metals on one substrate": "an error of 0.44 eV, against a bar of 0.40 and 0.38 for predicting no change", "work of separation": "an error in a change of 1.04 J/m², against a bar of 0.45 and 0.54 for predicting no change"}}, "warnings": ["Nothing tests how far the two crystals would react in time, or whether this interface could be grown. Other faces, endings or oxygen contents can give very different values."], "caution": "Some of these results are doubtful; see the notes after them.", "substrate": {"formula": "ScN", "space_group": "Fm-3m", "lattice_lengths_A": [4.503, 4.503, 4.503], "face": "(100)", "cells_in_the_ending": 1, "outer_planes_before_relaxing": "ScN, ScN at 2.3 Å", "on_the_relaxed_bare_face": "each element's outermost atom lies at a depth of 0.0 Å for N and 0.0 Å for Sc", "hse06_gap_eV": 0.92, "r2scan_rvv10_gap_without_spin_orbit_coupling_eV": 0.32, "spin_orbit_coupling_included": false, "bare_ionisation_energy_eV": 4.23, "bare_electron_affinity_eV": 3.3}, "film": {"formula": "ScS", "space_group": "Fm-3m", "lattice_lengths_A": [5.205, 5.205, 5.205], "face": "(100)", "cells_in_the_ending": 1, "outer_planes_before_relaxing": "ScS, ScS at 2.6 Å", "on_the_relaxed_bare_face": "each element's outermost atom lies at a depth of 0.0 Å for S and 0.4 Å for Sc", "note": "The lattice lengths are the unstrained crystal's, and the bare levels the strained film's.", "bare_work_function_eV": 2.94}, "fit": "4 cells of ScS(100) on 5 of ScN(100), with [01-1] along [01-3], in 50.7 Å² and 140 atoms; the film is strained by −3.3% and −3.3% in the plane and +0.9% along its normal", "values": {"electron_barrier_eV": -0.12, "hole_barrier_eV": 1.04, "work_of_separation_J_per_m2": 0.77, "shortest_distance_across_A": 2.1, "interface_dipole_eV": -0.25}, "standard_errors": {"electron_barrier_eV": 0.2, "hole_barrier_eV": 0.2, "interface_dipole_eV": 0.2}, "definitions": {"electron_barrier_eV": "The substrate's conduction edge less the Fermi level.", "hole_barrier_eV": "The Fermi level less the substrate's valence edge.", "work_of_separation_J_per_m2": "The energy to part the interface into two relaxed slabs, with the film still strained.", "shortest_distance_across_A": "The shortest distance between an atom of the substrate and one of the film.", "interface_dipole_eV": "How far joining raises the film's levels against the substrate's, from where a common vacuum level puts them.", "standard_errors": "Rough allowances for tied endings, a field in a slab, charge in r²SCAN's bands or a semimetal's gap on the k-mesh. They aren't statistical, and leave out the method's own error."}, "search": ["the learned potential PET-MAD, with D3's dispersion, relaxed 32 placings, and has a work of separation of 0.95 J/m² for this one", "ScN ends, before relaxing and in one cell of its face, in ScN, ScN at 2.3 Å", "ScS ends, before relaxing and in one cell of its face, in ScS, ScS at 2.6 Å"], "other_endings": [], "bonding": "shortest distance across 2.10 Å (Sc–N, the film's atom first); contacts within 1.17 times their covalent radii and 0.7 Å of both atoms' shortest: Sc–N 2.0 per nm² at 2.10 Å, S–Sc 7.9 per nm² at 3.15 Å, Sc–Sc 9.9 per nm² at 3.48–3.64 Å", "structure": {"cell_A": [[3.184, 6.369, 0.0], [-6.369, 3.184, 0.0], [0.0, 0.0, 48.0]], "symbols": "Sc N Sc N Sc N Sc N Sc N Sc N Sc N Sc N Sc N Sc N Sc N Sc N Sc N Sc N Sc N Sc N Sc N Sc N Sc N Sc N Sc N Sc N Sc N Sc N Sc N Sc N Sc N Sc N Sc N Sc N Sc N Sc N Sc N Sc N Sc N Sc N Sc N Sc N Sc N Sc N Sc N Sc N Sc N Sc N Sc N Sc N Sc N Sc N Sc N Sc N Sc S Sc S Sc S Sc S Sc S Sc S Sc S Sc S Sc S Sc S Sc S Sc S Sc S Sc S Sc S Sc S Sc S Sc S Sc S Sc S", "substrate_atoms": 100, "positions_from_the_learned_potential_A": [[-1.59, 4.78, 7.13], [-3.18, 3.18, 7.1], [-3.18, 3.18, 9.3], [-1.59, 4.78, 9.29], [-1.59, 4.78, 11.52], [-3.18, 3.18, 11.52], [-3.18, 3.18, 13.78], [-1.59, 4.78, 13.78], [-1.59, 4.78, 16.03], [-3.18, 3.18, 16.03], [-3.18, 3.18, 18.28], [-1.59, 4.78, 18.28], [-1.59, 4.78, 20.53], [-3.18, 3.18, 20.53], [-3.19, 3.19, 22.73], [-1.59, 4.78, 22.75], [-1.58, 4.76, 24.96], [-3.16, 3.17, 25.02], [-3.21, 3.25, 27.16], [-1.56, 4.81, 27.15], [-1.59, 7.96, 7.13], [-3.18, 6.37, 7.1], [-3.18, 6.37, 9.3], [-1.59, 7.96, 9.29], [-1.59, 7.96, 11.52], [-3.18, 6.37, 11.52], [-3.18, 6.37, 13.78], [-1.59, 7.96, 13.78], [-1.59, 7.96, 16.03], [-3.18, 6.37, 16.03], [-3.18, 6.37, 18.28], [-1.59, 7.96, 18.28], [-1.59, 7.96, 20.53], [-3.18, 6.37, 20.53], [-3.18, 6.37, 22.74], [-1.59, 7.97, 22.75], [-1.58, 7.97, 24.96], [-3.18, 6.37, 24.98], [-3.19, 6.37, 27.06], [-1.62, 8.0, 27.14], [-4.78, 4.78, 7.13], [-3.18, 9.55, 7.1], [-6.37, 3.18, 9.3], [-4.78, 4.78, 9.29], [-4.78, 4.78, 11.52], [0.0, 0.0, 11.52], [-6.37, 3.18, 13.78], [-4.78, 4.78, 13.78], [-4.78, 4.78, 16.03], [-6.37, 3.18, 16.03], [-6.37, 3.18, 18.28], [-4.78, 4.78, 18.28], [-4.78, 4.78, 20.53], [-6.37, 3.18, 20.53], [-3.18, 9.55, 22.73], [-4.78, 4.77, 22.75], [-4.79, 4.77, 24.96], [-0.02, 0.01, 25.02], [-3.16, 9.49, 27.16], [-4.75, 4.75, 27.14], [1.59, 4.78, 7.13], [0.0, 3.18, 7.1], [0.0, 3.18, 9.3], [1.59, 4.78, 9.29], [1.59, 4.78, 11.52], [0.0, 3.18, 11.52], [0.0, 3.18, 13.78], [1.59, 4.78, 13.78], [1.59, 4.78, 16.03], [0.0, 3.18, 16.03], [0.0, 3.18, 18.28], [1.59, 4.78, 18.28], [1.59, 4.78, 20.53], [0.0, 3.18, 20.53], [0.01, 3.19, 22.73], [1.59, 4.78, 22.75], [1.58, 4.79, 24.96], [-0.02, 3.16, 25.02], [0.07, 3.21, 27.16], [1.56, 4.75, 27.14], [-1.59, 1.59, 7.13], [0.0, 6.37, 7.1], [0.0, 6.37, 9.3], [-1.59, 1.59, 9.29], [-1.59, 1.59, 11.52], [0.0, 6.37, 11.52], [0.0, 6.37, 13.78], [-1.59, 1.59, 13.78], [-1.59, 1.59, 16.03], [0.0, 6.37, 16.03], [0.0, 6.37, 18.28], [-1.59, 1.59, 18.28], [-1.59, 1.59, 20.53], [0.0, 6.37, 20.53], [-0.01, 6.36, 22.73], [-1.59, 1.59, 22.78], [-1.59, 1.59, 24.92], [0.01, 6.39, 25.02], [-0.06, 6.34, 27.16], [-1.59, 1.59, 27.58], [-3.19, 6.37, 40.52], [-0.8, 7.16, 40.9], [-0.8, 7.16, 38.17], [-3.19, 6.37, 38.05], [-3.19, 6.37, 35.5], [-0.8, 7.17, 35.5], [-0.82, 7.15, 32.83], [-3.19, 6.37, 32.98], [-3.19, 6.36, 30.56], [-0.78, 7.14, 30.18], [-4.78, 3.18, 40.52], [-2.39, 3.98, 40.9], [-2.39, 3.98, 38.17], [-4.78, 3.18, 38.05], [-4.78, 3.19, 35.5], [-2.39, 3.98, 35.5], [-2.4, 4.0, 32.84], [-4.78, 3.18, 32.93], [-4.78, 3.18, 30.44], [-2.42, 3.96, 30.18], [-0.01, 4.77, 40.52], [2.38, 5.57, 40.9], [2.38, 5.57, 38.17], [-0.0, 4.77, 38.05], [-0.0, 4.78, 35.5], [2.39, 5.58, 35.5], [2.4, 5.55, 32.84], [-0.0, 4.77, 32.93], [-0.01, 4.77, 30.43], [2.4, 5.59, 30.18], [-1.6, 1.59, 40.52], [0.79, 2.38, 40.9], [0.79, 2.38, 38.17], [-1.6, 1.59, 38.05], [-1.59, 1.59, 35.5], [0.79, 2.39, 35.5], [0.81, 2.4, 32.83], [-1.6, 1.59, 32.83], [-1.59, 1.59, 29.64], [0.77, 2.41, 30.17]], "relaxed_positions_A": [[-1.59, 4.78, 7.13], [-3.18, 3.18, 7.1], [-3.18, 3.18, 9.3], [-1.59, 4.78, 9.29], [-1.59, 4.78, 11.52], [-3.18, 3.18, 11.52], [-3.18, 3.18, 13.78], [-1.59, 4.78, 13.78], [-1.59, 4.78, 16.03], [-3.18, 3.18, 16.03], [-3.18, 3.18, 18.28], [-1.59, 4.78, 18.28], [-1.59, 4.78, 20.53], [-3.18, 3.18, 20.53], [-3.19, 3.19, 22.75], [-1.59, 4.78, 22.77], [-1.58, 4.76, 25.0], [-3.16, 3.17, 25.04], [-3.2, 3.24, 27.23], [-1.57, 4.81, 27.18], [-1.59, 7.96, 7.13], [-3.18, 6.37, 7.1], [-3.18, 6.37, 9.3], [-1.59, 7.96, 9.29], [-1.59, 7.96, 11.52], [-3.18, 6.37, 11.52], [-3.18, 6.37, 13.78], [-1.59, 7.96, 13.78], [-1.59, 7.96, 16.03], [-3.18, 6.37, 16.03], [-3.18, 6.37, 18.28], [-1.59, 7.96, 18.28], [-1.59, 7.96, 20.53], [-3.18, 6.37, 20.53], [-3.18, 6.37, 22.76], [-1.59, 7.97, 22.77], [-1.58, 7.97, 25.0], [-3.18, 6.37, 25.0], [-3.18, 6.37, 27.11], [-1.63, 7.99, 27.18], [-4.78, 4.78, 7.13], [-3.18, 9.55, 7.1], [-6.37, 3.18, 9.3], [-4.78, 4.78, 9.29], [-4.78, 4.78, 11.52], [0.0, 0.0, 11.52], [-6.37, 3.18, 13.78], [-4.78, 4.78, 13.78], [-4.78, 4.78, 16.03], [-6.37, 3.18, 16.03], [-6.37, 3.18, 18.28], [-4.78, 4.78, 18.28], [-4.78, 4.78, 20.53], [-6.37, 3.18, 20.53], [-3.18, 9.55, 22.75], [-4.77, 4.77, 22.77], [-4.79, 4.77, 25.0], [-0.03, 0.02, 25.04], [-3.17, 9.49, 27.23], [-4.74, 4.75, 27.18], [1.59, 4.78, 7.13], [0.0, 3.18, 7.1], [0.0, 3.18, 9.3], [1.59, 4.78, 9.29], [1.59, 4.78, 11.52], [0.0, 3.18, 11.52], [0.0, 3.18, 13.78], [1.59, 4.78, 13.78], [1.59, 4.78, 16.03], [0.0, 3.18, 16.03], [0.0, 3.18, 18.28], [1.59, 4.78, 18.28], [1.59, 4.78, 20.53], [0.0, 3.18, 20.53], [0.0, 3.19, 22.75], [1.59, 4.77, 22.77], [1.58, 4.79, 25.0], [-0.02, 3.16, 25.04], [0.06, 3.2, 27.23], [1.57, 4.74, 27.18], [-1.59, 1.59, 7.13], [0.0, 6.37, 7.1], [0.0, 6.37, 9.3], [-1.59, 1.59, 9.29], [-1.59, 1.59, 11.52], [0.0, 6.37, 11.52], [0.0, 6.37, 13.78], [-1.59, 1.59, 13.78], [-1.59, 1.59, 16.03], [0.0, 6.37, 16.03], [0.0, 6.37, 18.28], [-1.59, 1.59, 18.28], [-1.59, 1.59, 20.53], [0.0, 6.37, 20.53], [-0.01, 6.37, 22.75], [-1.59, 1.59, 22.8], [-1.59, 1.59, 24.97], [0.01, 6.39, 25.04], [-0.06, 6.35, 27.23], [-1.59, 1.59, 27.61], [-3.19, 6.36, 40.54], [-0.8, 7.16, 40.91], [-0.8, 7.16, 38.19], [-3.19, 6.36, 38.07], [-3.19, 6.37, 35.52], [-0.8, 7.16, 35.52], [-0.82, 7.15, 32.87], [-3.19, 6.37, 33.01], [-3.19, 6.37, 30.59], [-0.79, 7.14, 30.19], [-4.78, 3.18, 40.54], [-2.4, 3.97, 40.91], [-2.39, 3.97, 38.19], [-4.78, 3.18, 38.07], [-4.78, 3.18, 35.52], [-2.39, 3.98, 35.52], [-2.4, 4.0, 32.87], [-4.78, 3.18, 32.97], [-4.78, 3.18, 30.51], [-2.41, 3.97, 30.19], [-0.01, 4.77, 40.54], [2.38, 5.57, 40.91], [2.38, 5.56, 38.19], [-0.01, 4.77, 38.07], [-0.0, 4.77, 35.52], [2.38, 5.57, 35.52], [2.4, 5.55, 32.87], [-0.0, 4.77, 32.97], [-0.0, 4.77, 30.51], [2.4, 5.58, 30.19], [-1.6, 1.58, 40.54], [0.79, 2.38, 40.91], [0.79, 2.38, 38.19], [-1.6, 1.58, 38.07], [-1.6, 1.59, 35.52], [0.79, 2.39, 35.52], [0.82, 2.4, 32.87], [-1.6, 1.59, 32.83], [-1.59, 1.59, 29.71], [0.78, 2.41, 30.19]], "largest_force_eV_per_A": 0.016}, "notes_on_the_results": {"known_limit": "Against measurements of liquid metals on crystals with a gap, this method's works of separation did worse than predicting no change. They are those of ideal, clean faces, and can be many times the measured ones, above all on diamond, SiC and nitrides. Our DFT code often warns that a k-mesh, which is shifted off Γ, lacks the crystal's symmetry. For 107 bulk crystals with that warning, the HSE06 gaps were within 0.1 eV of VASP's. Its effect on the slabs is untested. ", "warnings": ["The Fermi level has reached r²SCAN's own conduction band, whose carriers hold it back, so the barriers are less sure. The edges are read just behind the relaxed atoms.", "A negative barrier's size isn't reliable, since the edges were corrected after the charge had settled, and the k-mesh misses the band's extremum. It means that there is little or no barrier, and that the other is about the gap."]}, "run_times": ["structure search with the learned potential PET-MAD and D3 (140 atoms): 189 s on 16 vCPUs (AMD EPYC).", "r²SCAN+rVV10 potentials and edges of a bulk crystal in our DFT code (2 atoms): 3 s on 16 vCPUs (AMD EPYC).", "HSE06 band edges of a bulk crystal in our DFT code (2 atoms): 4 s on 16 vCPUs (AMD EPYC).", "r²SCAN+rVV10 relaxation of a slab in our DFT code, 3 runs (40 to 140 atoms): 48 to 195 s each on 16 vCPUs (Intel Xeon).", "r²SCAN+rVV10 single point of a slab in our DFT code (140 atoms): 163 s on 60 vCPUs (Intel Xeon).", "r²SCAN+rVV10 single point of a slab in our DFT code, 2 runs (40 to 100 atoms): 46 to 195 s each on 16 vCPUs (Intel Xeon)."]}